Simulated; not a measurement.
{"formula": "Ba2LaBiO6", "space_group": "R-3", "property": "Bader charges", "method": {"name": "r²SCAN, with Bader's analysis of the density", "program": "our DFT code", "known_error": "In our tests on over 100 crystals, our DFT code's and VASP's mean charges of an element differed by 0.01 e in the median, and by about 0.3 e at most, in perchlorates, where our DFT code's match a calculation with all the electrons."}, "notes": ["A Bader charge is not an oxidation state: in a salt it's usually smaller, and in an alloy it also counts how the atoms share the space.", "Our own script averages the atoms' charges, and gives any maximum of the density on a bond between two like atoms of a non-metal or metalloid to those atoms.", "The values leave out spin–orbit coupling.", "The remaining notes are on the crystal's structure and ground state.", "The gap in r²SCAN is typically 20 to 30% too narrow, by our tests."], "structure": {"cell": {"a": 6.264, "c": 15.058}, "sites": [["Ba", "6c", 0, 0, 0.2532], ["La", "3a", 0, 0, 0], ["Bi", "3b", 0, 0, 0.5], ["O", "18f", 0.0236, 0.4466, 0.2471]], "relaxed_in": "r²SCAN", "starting_structure": "a guess, made by putting other elements into another crystal's structure, and relaxing or resizing it with learned potentials"}, "values": {"mean_charges_e": {"Ba": 1.59, "La": 2.11, "Bi": 2.57, "O": -1.31}, "mean_basin_volumes_Å3": {"Ba": 24.4, "La": 17.8, "Bi": 12.4, "O": 15.3}}, "ground_state": {"method": "r²SCAN", "program": "our DFT code", "energy_above_hull_meV_per_atom": 0, "magnetic_order": "none"}, "run_times": {"this_property": ["Our DFT code, r²SCAN single point with Bader charges (10 atoms, 6×6×6 k-mesh): 17 s on 4 vCPUs (AMD EPYC)."]}}